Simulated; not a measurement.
{"series": "Local modes of Mg_In–P_In in zinc-blende InP, by charge", "what_changes": "the charge", "about": "These values are gathered from the members' own records, and the series may have further members that aren't given here. A pair of members is compared in the methods that have both. The methods disagree on it if two put it in opposite orders, each by more than any stated margin, and it's otherwise too close to tell if one is within that margin. Signs are counted likewise. A percentage is null where the mean size is within the margin. Agreement between methods doesn't show that they're right.", "quantities": [{"quantity": "the harmonic wavenumber of the highest local vibrational mode of the defect's light atoms and their neighbours, in cm⁻¹", "methods_and_checks": ["Plane-wave PAW DFT in VASP, by finite displacements, in cells of 64 to 224 sites. Each method relaxes the defect itself, on one fixed lattice. A mode counts as local only outside the host's phonon bands, so a defect with none may still vibrate faster than one whose mode lies in a gap between them. Another method's value is for the mode that is highest in r²SCAN, though it may not be that method's own highest. It's r²SCAN's value times their ratio, which may be from a smaller cell or fewer k-points. A small v is a vacancy. For modes of heavier atoms, r²SCAN passed a check against 45 measured lines in semiconductors, with none in an oxide. It found no mode for one. Its harmonic values of the rest were 2.0% off on average and 9% at worst, and its changes between defects in one host were 8% off, with the right sign in 269 of the 270 that were over 3%. HSE06 was about 2% off, and PBEsol and RPBE 3 to 4% too low."], "members": [{"member": "-1", "note": "In r²SCAN it lies 21% above the host's phonon bands. The light atom with the largest share is P (54%), which is nearest to P at 2.23 Å and P at 2.26 Å.", "r²SCAN": 413.0, "HSE06": 427.0, "PBEsol": 404.0, "RPBE": 412.0}, {"member": "0", "note": "In r²SCAN it lies 10% above the host's phonon bands. The light atom with the largest share is P (53%), which is nearest to P at 2.25 Å and P at 2.30 Å.", "r²SCAN": 375.0, "HSE06": 388.0, "PBEsol": 370.0, "RPBE": 377.0}, {"member": "+1", "note": "In r²SCAN it lies 17% above the host's phonon bands. The light atom with the largest share is P (61%), which is nearest to P at 2.23 Å and P at 2.27 Å.", "r²SCAN": 398.0, "HSE06": 415.0, "PBEsol": 391.0, "RPBE": 397.0}], "agreement": {"margin": 10.0, "all methods": {"on_each_member's_sign": {"agree": 3, "disagree": 0}, "on_each_pair's_order": {"agree": 3, "disagree": 0}}, "HSE06 against r²SCAN": {"on_each_member's_sign": {"agree": 3, "disagree": 0}, "on_each_pair's_order": {"agree": 3, "disagree": 0}, "mean_difference": 14.7, "mean_absolute_difference_as_percent_of_the_mean_size": 3.7, "mean_absolute_difference_in_changes_between_members_as_percent_of_their_mean_size": 10.5}, "PBEsol against r²SCAN": {"on_each_member's_sign": {"agree": 3, "disagree": 0}, "on_each_pair's_order": {"agree": 3, "disagree": 0}, "mean_difference": -7.0, "mean_absolute_difference_as_percent_of_the_mean_size": 1.8, "mean_absolute_difference_in_changes_between_members_as_percent_of_their_mean_size": 10.5}, "RPBE against r²SCAN": {"on_each_member's_sign": {"agree": 3, "disagree": 0}, "on_each_pair's_order": {"agree": 3, "disagree": 0}, "mean_difference": 0.0, "mean_absolute_difference_as_percent_of_the_mean_size": 0.3, "mean_absolute_difference_in_changes_between_members_as_percent_of_their_mean_size": 7.9}}}]}